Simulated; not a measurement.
{"formula": "RaCaCl4", "space_group": "P2/c", "property": "effective masses", "method": {"name": "r²SCAN+rVV10 without spin–orbit coupling or phonons, as the bare bands' conductivity masses, averaged over each edge's carriers at 300 K", "program": "The DFT code and BoltzTraP2 26.3.1"}, "notes": ["A carrier's mass is the harmonic mean over directions.", "The distance to the next band is the least at one k-point, among the states within 0.1 eV of the edge.", "Spin–orbit coupling on its heavy atoms can change the masses markedly.", "Values are capped at 50 mₑ. A heavier mass is only rough, and the interpolation's noise can make it far too light.", "The remaining notes are on the crystal's structure and ground state.", "Nearly all the compounds of Ra from which the hull is built are copies of like elements' compounds, so a missing competing phase is likelier than usual.", "The gap of a halide in r²SCAN+rVV10 is typically 25 to 35% too narrow, by our tests."], "caution": "Some of these results are doubtful; see the notes after them.", "structure": {"cell": {"a": 7.082, "b": 7.329, "c": 7.316, "beta": 99.21}, "sites": [["Ra", "2e", 0, 0.2334, 0.25], ["Ca", "2f", 0.5, 0.6733, 0.25], ["Cl", "4g", 0.2636, 0.4457, 0.993], ["Cl", "4g", 0.2578, 0.0689, 0.6017]], "relaxed_in": "r²SCAN+rVV10", "starting_structure": "a guess, made by putting other elements into another crystal's structure, with its cell estimated from like compounds, by learned potentials and a fit to DFT's volumes"}, "values": {"electron_mass_mₑ": 0.42, "electron_masses_by_direction_mₑ": {"at 9° from the normal to the bc plane": 0.41, "at 9° from c": 0.42, "along b": 0.43}, "electron_density_of_states_mass_mₑ": 0.41, "effective_density_of_conduction_states_at_300_K_per_cm3": 6.7e+18, "conduction_bottom_at": "Γ", "distance_to_the_next_conduction_band_eV": 0.47, "hole_mass_mₑ": 6.3, "hole_masses_by_direction_mₑ": {"normal to the ab plane": 3.1, "along a": 6.8, "along b": "over 50"}, "hole_density_of_states_mass_mₑ": 9.9, "effective_density_of_valence_states_at_300_K_per_cm3": 7.8e+20, "valence_top_at": "Γ", "distance_to_the_next_valence_band_eV": 0.0}, "ground_state": {"method": "r²SCAN+rVV10", "program": "dft", "energy_above_hull_meV_per_atom": 33, "magnetic_order": "none"}, "notes_on_the_results": {"notes": ["Holes, whose edge lies at Γ: 3.06 mₑ normal to the ab plane, 6.84 along a and over 150 along b, with a harmonic mean of 6.26. Their density-of-states mass, with all bands and valleys, is 9.86 mₑ. At the edge's own wavevector, the next band lies 0.03 eV lower. Among the states within 0.1 eV of the edge, that vertical distance falls to zero."], "on_the_method": {"known_error": "We have no test on bands as narrow as its holes', whose masses depend strongly on the functional, and whose real carriers often hop as small polarons, while in our tests the electrons' masses of 12 semiconductors were 8% off HSE06's."}}, "run_times": {"this_property": ["r²SCAN+rVV10 single point with band energies, 6 runs (12 atoms, 36 k-points): from 14 s (bands at 46 k-points) to 57 s (bands at 320 k-points) on 16 vCPUs, summing to 3.0 min.", "BoltzTraP2, band interpolation and Boltzmann transport (12 atoms, 8 bands, 609 irreducible k-points): 24 s on 4 vCPUs (AMD EPYC).", "Together these used 50 vCPU-minutes."]}}